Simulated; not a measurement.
{"series": "Adsorption of the compounds MCl5 on bare β-Ga₂O₃(010)", "what_changes": "the central atom M", "about": "These values are gathered from the members' own records, and the series may have further members that aren't given here. A pair of members is compared in the methods that have both. The methods disagree on it if two put it in opposite orders, each by more than any stated margin, and it's otherwise too close to tell if one is within that margin. Signs are counted likewise. A percentage is null where the mean size is within the margin. Agreement between methods doesn't show that they're right.", "quantities": [{"quantity": "adsorption energy, in eV", "methods_and_checks": ["Plane-wave PAW DFT, with one adsorbate in a periodic slab's cell. A learned potential proposed the poses, r²SCAN+rVV10 relaxed the best, and the other functionals took its lowest structure, which they relaxed again on metals and left as it was elsewhere, so another form may be lower in them. Each value is for the lowest structure found in which the adsorbate stays whole, counted from the clean slab and the free adsorbate, and is negative for binding. A member that reacted in every start, or in effect in its lowest structure, is missing. Reactions weren't searched for and no barrier was calculated, so a member with no remark on a lower product may be only metastable too. Members can also differ in their cell, as each one's coverage shows, and unlike surfaces in their slab's thickness and in how fully they're ended."], "members": [{"member": "MoCl5", "note": "0.7 per nm²; Mo bonded to the surface's O at 1.80 Å, with 1 Mo–Cl bond much stretched, with 1 Ga–O bond of the slab opened; counted from a metastable form of the clean slab; the search also met a lower product of a reaction, at -5.27 eV in r²SCAN+rVV10; its class is unchecked against measurements; its own record has a doubt", "r²SCAN+rVV10": -3.86, "rev-vdW-DF2": -3.27, "RPBE-D3": -3.29, "HSE06-D3": -4.02}, {"member": "TaCl5", "note": "0.7 per nm²; Ta bonded to the surface's O at 1.94 Å, with 1 Ta–Cl bond much stretched; counted from a metastable form of the clean slab; the search also met a lower product of a reaction, at -5.18 eV in r²SCAN+rVV10; its class is unchecked against measurements; its own record has a doubt", "r²SCAN+rVV10": -3.78, "rev-vdW-DF2": -3.2, "RPBE-D3": -2.82, "HSE06-D3": -3.93, "ωB97M-V": -3.91}, {"member": "WCl5", "note": "0.7 per nm²; W bonded to the surface's O at 1.82 Å, with 1 Ga–O bond of the slab opened; counted from a metastable form of the clean slab; the search also met a lower product of a reaction, at -5.15 eV in r²SCAN+rVV10; its class is unchecked against measurements", "r²SCAN+rVV10": -3.93, "rev-vdW-DF2": -3.34, "RPBE-D3": -3.17, "HSE06-D3": -4.02, "ωB97M-V": -4.06}], "agreement": {"margin": 0.05, "all methods": {"on_each_member's_sign": {"agree": 3, "disagree": 0}, "on_each_pair's_order": {"agree": 2, "disagree": 1}}, "rev-vdW-DF2 against r²SCAN+rVV10": {"on_each_member's_sign": {"agree": 3, "disagree": 0}, "on_each_pair's_order": {"agree": 3, "disagree": 0}, "mean_difference": 0.587, "mean_absolute_difference_as_percent_of_the_mean_size": 15.2, "mean_absolute_difference_in_changes_between_members_as_percent_of_their_mean_size": 6.7}, "RPBE-D3 against r²SCAN+rVV10": {"on_each_member's_sign": {"agree": 3, "disagree": 0}, "on_each_pair's_order": {"agree": 2, "disagree": 1}, "mean_difference": 0.763, "mean_absolute_difference_as_percent_of_the_mean_size": 19.8, "mean_absolute_difference_in_changes_between_members_as_percent_of_their_mean_size": 260.0}, "HSE06-D3 against r²SCAN+rVV10": {"on_each_member's_sign": {"agree": 3, "disagree": 0}, "on_each_pair's_order": {"agree": 2, "disagree": 0, "too_close_to_tell": 1}, "mean_difference": -0.133, "mean_absolute_difference_as_percent_of_the_mean_size": 3.5, "mean_absolute_difference_in_changes_between_members_as_percent_of_their_mean_size": 46.7}, "ωB97M-V against r²SCAN+rVV10": {"on_each_member's_sign": {"agree": 2, "disagree": 0}, "on_each_pair's_order": {"agree": 1, "disagree": 0}, "mean_difference": -0.13, "mean_absolute_difference_as_percent_of_the_mean_size": 3.4, "mean_absolute_difference_in_changes_between_members_as_percent_of_their_mean_size": 0.0}}}]}